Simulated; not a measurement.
{"material": "P4₂/n Zr₃Si(110) on Ia-3 Gd₂O₃(110)", "family": "metals on semiconductors and insulators", "design": {"substrate": "Gd2O3", "film": "Zr3Si", "fit": 1}, "method": "One abrupt interface between two stoichiometric slabs in vacuum, at 0 K, with the film strained to the substrate. Indices are on the axes of each space group's standard setting. Each crystal was relaxed beforehand in r²SCAN+rVV10 in VASP. The learned potential PET-MAD ranked its faces and endings, and with D3 chose the arrangement, and but for magnetic metals and some other magnets set the film's thinning and inner displacements and each slab's far face, which DFT holds as they are. r²SCAN+rVV10 in our DFT code (PAW, 480 eV, dipole correction) relaxed up to 6 Å on each side of the interface, and the same atoms of each slab alone, for up to three pairs of endings. The values are those of the pair with the highest work of separation less the cost of its two cuts, which is the potential's less what the bare slabs gain in DFT. Band edges are those of the unstrained bulk crystals in HSE06, plus any spin–orbit shift from r²SCAN in VASP, lined up by the atoms' potentials in each slab's middle, and followed to the interface along any field there.", "check_against_measurements": {"summary": "The barriers were compared with published measurements on 249 pairs, whatever face was measured and with a pair's two barriers related by its measured gap, and were 0.45 eV off for electrons and 0.53 for holes (root mean square), with the largest misses on wide gaps. Their differences between two substrates under one metal beat predicting none, though for electrons only narrowly without the gaps of over 5 eV, but those between two metals on one substrate didn't: they were 0.44 eV off against 0.38, though 70% of those measured at 0.2 eV or more had the right sign. The works were compared with those of 62 pairs, mostly from liquid drops on ceramics or glass and then raised by 28% (the median by which the solid metals' calculated surface energies exceed their liquids' measured surface tensions), and were 0.76 J/m² too high on average, most of all on nitrides, SiC and diamond, and their differences were worse than predicting none (1.04 against 0.54 J/m²). The dipole is unchecked. Where two metals' barriers were calculated to differ by 0.65 eV or more, the measured difference was typically a third of that, so a ranking of metals is the calculation's, and may not hold in real contacts. The 25 electron barriers that were calculated at 0.6 eV or less, with 1.5 eV or more for holes, were 0.5 eV too low on average. About a fifth of the library was added after this comparison: most of its magnets, ordered alloys and semimetals, every crystal of over 24 atoms, and those with Pr, Nd or a noble gas. Eleven electron barriers with those metals, seven of them Cr's, were then 0.77 eV off, or 0.43 without Cr on BN, which was 2.2 eV too low. Three more were stopped unfinished.", "properties": {"electron barrier": {"bar": "missed, with an error in a change of substrate of 0.63 eV, against a bar of 0.40 and 1.31 for predicting no change", "least_change_taken_as_resolved": "0.65 eV"}, "hole barrier": {"bar": "missed, with an error in a change of substrate of 0.80 eV, against a bar of 0.40 and 1.71 for predicting no change", "least_change_taken_as_resolved": "0.8 eV"}}, "failed": {"a barrier's change between two metals on one substrate": "an error of 0.44 eV, against a bar of 0.40 and 0.38 for predicting no change", "work of separation": "an error in a change of 1.04 J/m², against a bar of 0.45 and 0.54 for predicting no change"}}, "known_limit": "Against measurements of liquid metals on crystals with a gap, this method's works of separation did worse than predicting no change. They are those of ideal, clean faces, and can be many times the measured ones, above all on diamond, SiC and nitrides. Where our DFT code holds a lanthanide's 4f shell in the core, it uses pslibrary's PAW files with an added f projector. That projector was set by agreement with VASP, so a repeat in VASP isn't wholly independent.", "warnings": ["The 4f electrons of Gd are held in the core, as for a trivalent atom, by pslibrary's PAW files with an added f projector that was set by agreement with VASP.", "Only those faces of Gd₂O₃ that have small cells were tried, so it may have one of lower energy.", "Only those faces of Zr₃Si that have small cells were tried, so it may have one of lower energy.", "Nothing tests how far the two crystals would react in time, or whether this interface could be grown. Other faces, endings or oxygen contents can give very different values."], "substrate": {"formula": "Gd2O3", "space_group": "Ia-3", "lattice_lengths_A": [10.717, 10.717, 10.717], "face": "(110)", "cells_in_the_ending": 1, "outer_planes_before_relaxing": "GdO₃, Gd₃O₂ at 0.4 Å, O at 0.6 Å, Gd₃O₃ at 2.1 Å", "on_the_relaxed_bare_face": "each element's outermost atom lies at a depth of 0.0 Å for O and 0.2 Å for Gd", "hse06_gap_eV": 5.39, "r2scan_rvv10_gap_without_spin_orbit_coupling_eV": 4.34, "spin_orbit_coupling_included": true, "bare_ionisation_energy_eV": 5.9, "bare_electron_affinity_eV": 0.5}, "film": {"formula": "Zr3Si", "space_group": "P4_2/n", "lattice_lengths_A": [11.0, 11.0, 5.432], "face": "(110)", "cells_in_the_ending": 1, "outer_planes_before_relaxing": "Zr₄, Zr₂Si₂ at 0.5 Å, Si₂ at 1.1 Å, Zr₂ at 1.6 Å", "on_the_relaxed_bare_face": "each element's outermost atom lies at a depth of 0.0 Å for Zr and 0.3 Å for Si", "note": "The lattice lengths are the unstrained crystal's, and the bare levels the strained film's.", "bare_work_function_eV": 3.33}, "fit": "2 cells of Zr₃Si(110) on 2 of Gd₂O₃(110), with [001] along [001], in 162.4 Å² and 328 atoms; the film is strained by −1.4% and −2.6% in the plane and +1.5% along its normal", "values": {"electron_barrier_eV": 1.25, "hole_barrier_eV": 4.14, "work_of_separation_J_per_m2": 1.89, "shortest_distance_across_A": 2.04, "interface_dipole_eV": 1.58}, "standard_errors": {"work_of_separation_J_per_m2": 0.04, "electron_barrier_eV": 0.16, "hole_barrier_eV": 0.16, "interface_dipole_eV": 0.25, "shortest_distance_across_A": 0.01}, "definitions": {"electron_barrier_eV": "The substrate's conduction edge less the Fermi level.", "hole_barrier_eV": "The Fermi level less the substrate's valence edge.", "work_of_separation_J_per_m2": "The energy to part the interface into two relaxed slabs, with the film still strained.", "shortest_distance_across_A": "The shortest distance between an atom of the substrate and one of the film.", "interface_dipole_eV": "How far joining raises the film's levels against the substrate's, from where a common vacuum level puts them.", "standard_errors": "Rough allowances for tied endings, a field in a slab, charge in r²SCAN's bands or a semimetal's gap on the k-mesh. They aren't statistical, and leave out the method's own error."}, "search": ["the learned potential PET-MAD, with D3's dispersion, relaxed 96 placings of 6 pairs of endings, and has a work of separation of 2.11 J/m² for this one", "Gd₂O₃ ends, before relaxing and in one cell of its face, in GdO₃, Gd₃O₂ at 0.4 Å, O at 0.6 Å, Gd₃O₃ at 2.1 Å", "Zr₃Si ends, before relaxing and in one cell of its face, in Zr₄, Zr₂Si₂ at 0.5 Å, Si₂ at 1.1 Å, Zr₂ at 1.6 Å", "the potential has no spin, and was given Y in place of Gd"], "other_endings": ["in the same DFT with Zr₃Si ending in Zr₂, Si₂ at 0.5 Å, Zr₂Si₂ at 1.1 Å, Zr₄ at 1.6 Å, which ranks 0.02 J/m² behind: electron barrier 0.94 eV, hole barrier 4.46 eV, dipole +2.07 eV and work of separation 1.81 J/m², with a bare work function of 3.51 eV for Zr₃Si and Zr–O nearest across (its joined cell's furthest atom, of O, moved 1.79 Å; less sure, for a field in a slab, a rearranged joined cell and the start of a reaction or of mixing)", "in the same DFT with Gd₂O₃ ending in Gd₃O₃, GdO₃ at 0.4 Å, GdO₃ at 1.9 Å, Gd₃O₂ at 2.2 Å, which ranks 0.05 J/m² behind: electron barrier 1.21 eV, hole barrier 4.18 eV, dipole +1.83 eV and work of separation 1.84 J/m², with a bare ionisation energy of 5.69 eV for Gd₂O₃ and Zr–O nearest across (its joined cell's furthest atom, of O, moved 0.78 Å)", "another pair of endings ties with the first, in this ranking or in the potential's alone, so its values could have come first"], "bonding": "shortest distance across 2.04 Å (Zr–O, the film's atom first); contacts within 1.17 times their covalent radii and 0.7 Å of both atoms' shortest: Zr–O 5.5 per nm² at 2.04–2.23 Å, Si–Gd 3.1 per nm² at 2.90–3.58 Å, Zr–Gd 2.5 per nm² at 3.17–3.46 Å", "structure": {"cell_A": [[6.187, 8.75, 0.0], [-12.375, 8.75, 0.0], [0.0, 0.0, 48.0]], "symbols": "Gd O O O Gd Gd O O O Gd O Gd O O Gd Gd O O Gd O Gd O O O Gd Gd O O O Gd O Gd O O Gd Gd O O Gd O Gd O O O Gd Gd O O O Gd O Gd O O Gd Gd O O Gd O Gd O O O Gd Gd O O O Gd O Gd O O Gd Gd O O Gd O Gd O O O Gd Gd O O O Gd O Gd O O Gd Gd O O Gd O Gd O O O Gd Gd O O O Gd O Gd O O Gd Gd O O Gd O Gd O O O Gd Gd O O O Gd O Gd O O Gd Gd O O Gd O Gd O O O Gd Gd O O O Gd O Gd O O Gd Gd O O Gd O Gd O O O Gd Gd O O O Gd O Gd O O Gd Gd O O Gd O Gd O O O Gd Gd O O O Gd O Gd O O Gd Gd O O Gd O Zr Zr Zr Zr Si Si Zr Zr Si Si Zr Zr Zr Zr Zr Zr Zr Zr Zr Zr Zr Zr Si Si Zr Zr Si Si Zr Zr Zr Zr Zr Zr Zr Zr Si Si Zr Zr Si Si Zr Zr Zr Zr Zr Zr Zr Zr Zr Zr Zr Zr Si Si Zr Zr Si Si Zr Zr Zr Zr Zr Zr Zr Zr Si Si Zr Zr Si Si Zr Zr Zr Zr Zr Zr Zr Zr Zr Zr Zr Zr Si Si Zr Zr Si Si Zr Zr Zr Zr Zr Zr Zr Zr Si Si Zr Zr Si Si Zr Zr Zr Zr Zr Zr Zr Zr Zr Zr Zr Zr Si Si Zr Zr Si Si Zr Zr Zr Zr", "substrate_atoms": 200, "positions_from_the_learned_potential_A": [[1.77, 5.19, 7.44], [5.5, 8.12, 7.41], [-7.15, 9.62, 7.37], [-8.4, 13.95, 7.49], [-7.93, 11.72, 7.64], [-1.78, 7.34, 7.64], [-5.81, 12.05, 7.78], [2.1, 3.13, 7.72], [-0.42, 5.6, 7.6], [-4.99, 9.95, 7.8], [-0.76, 8.65, 8.97], [4.45, 6.7, 8.99], [2.08, 6.52, 9.11], [-0.49, 2.3, 9.26], [-1.51, 4.33, 9.23], [-7.76, 8.74, 9.29], [-5.69, 15.15, 9.4], [-8.32, 10.93, 9.64], [-10.67, 10.77, 9.57], [-5.51, 8.86, 9.64], [-1.33, 7.49, 11.0], [-5.69, 12.04, 11.04], [-8.27, 14.42, 11.01], [-0.48, 5.33, 11.12], [1.74, 5.74, 11.21], [-4.46, 10.14, 11.2], [2.07, 3.52, 11.27], [0.83, 7.92, 11.36], [-11.51, 9.54, 11.37], [-7.92, 12.19, 11.43], [3.95, 8.74, 12.72], [-4.83, 13.26, 12.8], [-2.35, 6.8, 12.82], [-8.54, 10.62, 12.95], [-7.73, 15.31, 13.04], [1.55, 2.19, 13.04], [-0.74, 2.5, 13.14], [2.35, 6.32, 13.27], [1.74, 8.61, 13.28], [-7.04, 13.13, 13.36], [-4.45, 9.71, 14.7], [2.24, 3.55, 14.77], [-0.86, 5.19, 14.78], [-11.36, 9.63, 14.86], [-1.74, 7.38, 14.94], [-7.93, 11.76, 14.94], [0.49, 7.81, 15.01], [5.18, 7.49, 15.09], [-6.68, 9.86, 15.1], [1.35, 5.61, 15.17], [-6.93, 13.05, 16.51], [1.35, 2.32, 16.59], [-4.1, 10.89, 16.61], [2.6, 6.7, 16.74], [-7.73, 8.75, 16.83], [-1.55, 4.38, 16.83], [-8.79, 10.8, 16.92], [-2.08, 6.61, 17.06], [-7.54, 15.18, 17.07], [0.74, 4.45, 17.15], [-7.54, 11.89, 18.49], [0.49, 7.64, 18.56], [-11.36, 10.02, 18.57], [-6.68, 9.69, 18.65], [-4.45, 10.12, 18.72], [1.74, 5.74, 18.72], [5.18, 7.87, 18.8], [-5.33, 12.31, 18.88], [-8.43, 13.95, 18.89], [-1.74, 7.79, 18.96], [0.81, 4.36, 20.26], [-7.95, 8.87, 20.34], [-8.54, 11.13, 20.35], [-5.43, 14.98, 20.52], [-10.82, 10.93, 20.5], [4.63, 6.57, 20.52], [2.37, 6.88, 20.65], [-3.79, 10.74, 20.82], [-1.35, 4.22, 20.8], [-10.19, 8.76, 20.88], [1.72, 5.3, 22.17], [5.32, 7.93, 22.36], [-7.05, 9.6, 22.34], [-8.26, 13.93, 22.25], [-7.92, 11.76, 22.4], [-1.73, 7.41, 22.4], [-5.66, 12.19, 22.6], [2.12, 3.07, 22.5], [-0.52, 5.48, 22.63], [-4.86, 9.98, 22.61], [-0.62, 8.76, 23.7], [4.39, 6.58, 23.92], [2.18, 6.68, 23.74], [-0.28, 2.68, 24.49], [-4.55, 13.1, 24.29], [-7.66, 8.78, 24.37], [-5.67, 15.14, 24.41], [-8.45, 11.0, 24.52], [-10.62, 10.49, 24.15], [-5.39, 8.92, 24.56], [-1.32, 13.94, 7.44], [-3.78, 8.12, 7.41], [2.13, 9.62, 7.37], [-5.31, 5.2, 7.49], [1.35, 11.72, 7.64], [-4.88, 16.09, 7.64], [-2.71, 3.3, 7.78], [-1.0, 11.88, 7.72], [-3.51, 14.35, 7.6], [4.29, 9.95, 7.8], [-10.04, 8.65, 8.97], [-4.83, 6.7, 8.99], [-7.2, 6.52, 9.11], [-3.58, 11.05, 9.26], [-4.6, 13.08, 9.23], [1.52, 8.74, 9.29], [-2.59, 6.4, 9.4], [0.96, 10.93, 9.64], [-1.39, 10.77, 9.57], [3.77, 8.86, 9.64], [-4.43, 16.24, 11.0], [-2.6, 3.29, 11.04], [-5.17, 5.67, 11.01], [-3.57, 14.08, 11.12], [-7.54, 5.74, 11.21], [-1.36, 1.39, 11.2], [-1.02, 12.27, 11.27], [-8.45, 7.92, 11.36], [-2.23, 9.54, 11.37], [-4.82, 3.44, 11.43], [-5.33, 8.74, 12.72], [-1.74, 4.51, 12.8], [-5.45, 15.55, 12.82], [0.74, 10.62, 12.95], [-4.64, 6.56, 13.04], [-1.55, 10.94, 13.04], [-3.83, 11.25, 13.14], [-6.93, 6.32, 13.27], [-7.54, 8.61, 13.28], [-3.95, 4.38, 13.36], [-1.35, 0.96, 14.7], [-0.86, 12.3, 14.77], [-3.95, 13.94, 14.78], [-2.08, 9.63, 14.86], [-4.83, 16.13, 14.94], [1.35, 11.76, 14.94], [-8.79, 7.81, 15.01], [-4.1, 7.49, 15.09], [2.6, 9.86, 15.1], [-7.93, 5.61, 15.17], [-3.83, 4.3, 16.51], [-1.74, 11.07, 16.59], [-1.01, 2.14, 16.61], [-6.68, 6.7, 16.74], [1.55, 8.75, 16.83], [-4.64, 13.13, 16.83], [0.49, 10.8, 16.92], [-5.18, 15.36, 17.06], [-4.45, 6.43, 17.07], [-2.35, 13.2, 17.15], [-4.45, 3.14, 18.49], [-8.79, 7.64, 18.56], [-2.08, 10.02, 18.57], [2.6, 9.69, 18.65], [-1.35, 1.37, 18.72], [-7.54, 5.74, 18.72], [-4.1, 7.87, 18.8], [-2.24, 3.56, 18.88], [-5.33, 5.2, 18.89], [-11.02, 7.79, 18.96], [-2.22, 13.15, 20.31], [1.36, 8.87, 20.32], [0.76, 11.17, 20.39], [-2.37, 6.23, 20.52], [-1.51, 10.95, 20.51], [-4.64, 6.56, 20.55], [-6.92, 6.89, 20.73], [-0.74, 1.95, 20.93], [-4.42, 12.99, 20.79], [-0.88, 8.77, 20.85], [-7.52, 5.33, 22.25], [-3.96, 7.93, 22.29], [2.33, 9.65, 22.33], [-5.17, 5.27, 22.42], [1.35, 11.8, 22.46], [-4.8, 16.08, 22.44], [-2.58, 3.42, 22.66], [-0.98, 11.88, 22.55], [-3.54, 14.18, 22.68], [-1.73, 1.24, 22.82], [-9.75, 8.57, 23.73], [-4.8, 6.78, 24.07], [-7.08, 6.49, 24.3], [-3.62, 10.96, 24.24], [-1.61, 4.53, 24.25], [1.52, 8.67, 24.15], [-2.6, 6.54, 24.45], [0.87, 11.03, 24.55], [-1.41, 10.65, 24.3], [3.81, 8.67, 24.7], [-0.46, 0.8, 40.62], [-5.14, 7.32, 40.63], [-0.44, 5.77, 40.51], [-6.72, 10.02, 40.5], [-1.54, 3.27, 40.27], [-7.82, 7.51, 40.27], [-9.91, 9.28, 40.11], [-3.9, 4.65, 40.11], [-8.64, 11.69, 39.59], [-2.65, 7.02, 39.59], [0.98, 3.19, 39.08], [-3.81, 9.54, 39.08], [-1.65, 4.92, 37.89], [-6.32, 11.44, 37.89], [-1.85, 1.85, 37.82], [-6.59, 8.28, 37.81], [-4.33, 6.56, 37.43], [-11.86, 9.04, 37.42], [-1.44, 7.95, 37.31], [-9.11, 10.22, 37.31], [-4.09, 9.7, 36.09], [0.73, 3.39, 36.09], [-6.82, 9.93, 35.61], [-0.4, 5.88, 35.62], [-8.66, 8.02, 34.95], [-2.29, 3.88, 34.95], [-4.71, 5.17, 34.94], [-10.68, 9.86, 34.94], [-2.64, 7.06, 34.51], [-8.66, 11.65, 34.51], [-5.65, 7.67, 34.46], [-0.96, 1.16, 34.46], [-6.69, 5.22, 32.85], [1.0, 2.97, 32.85], [-6.6, 10.2, 32.8], [-0.59, 5.6, 32.8], [-7.63, 7.71, 32.37], [-1.66, 3.02, 32.37], [-3.68, 4.86, 32.35], [-10.05, 9.0, 32.35], [-2.42, 7.33, 31.69], [-8.84, 11.38, 31.69], [-5.16, 7.55, 31.16], [2.4, 5.12, 31.17], [-7.77, 9.3, 30.04], [-0.13, 6.99, 30.0], [-8.02, 6.3, 29.86], [-0.47, 3.89, 29.89], [-10.46, 10.98, 29.47], [-5.7, 4.62, 29.42], [-7.68, 12.35, 29.39], [-2.96, 5.93, 29.35], [2.13, 5.37, 28.14], [-5.47, 7.72, 28.14], [-0.6, 5.56, 27.56], [-6.62, 10.22, 27.66], [-2.54, 3.66, 27.44], [-8.56, 8.27, 27.45], [-10.85, 9.62, 27.09], [-4.58, 5.43, 26.93], [-8.71, 11.51, 26.51], [-2.46, 7.21, 26.44], [0.26, 3.13, 26.55], [-7.25, 5.74, 26.26], [2.64, 5.18, 40.62], [-2.04, 11.69, 40.63], [2.65, 10.14, 40.51], [-3.63, 14.4, 40.5], [1.56, 7.65, 40.27], [-4.73, 11.88, 40.27], [-6.82, 13.65, 40.11], [-0.81, 9.03, 40.11], [-5.54, 16.06, 39.59], [0.44, 11.39, 39.59], [4.07, 7.56, 39.08], [-6.9, 5.16, 39.08], [1.45, 9.29, 37.89], [-9.41, 7.06, 37.89], [1.24, 6.23, 37.82], [-3.5, 12.65, 37.81], [-1.24, 10.94, 37.43], [-8.76, 13.42, 37.42], [-4.53, 3.57, 37.31], [-6.01, 14.6, 37.31], [-7.18, 5.32, 36.09], [3.83, 7.77, 36.09], [-3.72, 14.31, 35.61], [2.69, 10.26, 35.62], [-5.56, 12.4, 34.95], [0.81, 8.26, 34.95], [-1.62, 9.55, 34.94], [-7.58, 14.24, 34.94], [0.45, 11.43, 34.51], [-5.56, 16.03, 34.51], [-2.56, 12.04, 34.46], [2.13, 5.54, 34.46], [-3.59, 9.59, 32.85], [4.09, 7.35, 32.85], [-3.51, 14.58, 32.8], [2.51, 9.98, 32.8], [-4.53, 12.09, 32.37], [1.43, 7.39, 32.37], [-0.58, 9.24, 32.35], [-6.96, 13.37, 32.35], [0.67, 11.7, 31.69], [-5.75, 15.75, 31.69], [-2.07, 11.93, 31.15], [-0.67, 0.74, 31.21], [-4.67, 13.66, 30.01], [-3.24, 2.72, 30.1], [-4.95, 10.69, 29.89], [2.59, 8.22, 29.94], [-7.37, 15.34, 29.46], [-2.64, 8.98, 29.45], [-10.75, 7.9, 29.4], [0.08, 10.29, 29.41], [-0.95, 1.01, 28.43], [-2.37, 12.1, 28.07], [2.41, 10.01, 27.88], [-3.51, 14.55, 27.57], [0.57, 8.07, 27.38], [-5.5, 12.66, 27.39], [-7.78, 14.16, 26.92], [-1.53, 9.77, 27.05], [-5.57, 15.78, 26.38], [0.7, 11.6, 26.49], [3.7, 8.05, 26.66], [-4.3, 9.96, 26.05]], "relaxed_positions_A": [[1.77, 5.19, 7.44], [5.5, 8.12, 7.41], [-7.15, 9.62, 7.37], [-8.4, 13.95, 7.49], [-7.93, 11.72, 7.64], [-1.78, 7.34, 7.64], [-5.81, 12.05, 7.78], [2.1, 3.13, 7.72], [-0.42, 5.6, 7.6], [-4.99, 9.95, 7.8], [-0.76, 8.65, 8.97], [4.45, 6.7, 8.99], [2.08, 6.52, 9.11], [-0.49, 2.3, 9.26], [-1.51, 4.33, 9.23], [-7.76, 8.74, 9.29], [-5.69, 15.15, 9.4], [-8.32, 10.93, 9.64], [-10.67, 10.77, 9.57], [-5.51, 8.86, 9.64], [-1.33, 7.49, 11.0], [-5.69, 12.04, 11.04], [-8.27, 14.42, 11.01], [-0.48, 5.33, 11.12], [1.74, 5.74, 11.21], [-4.46, 10.14, 11.2], [2.07, 3.52, 11.27], [0.83, 7.92, 11.36], [-11.51, 9.54, 11.37], [-7.92, 12.19, 11.43], [3.95, 8.74, 12.72], [-4.83, 13.26, 12.8], [-2.35, 6.8, 12.82], [-8.54, 10.62, 12.95], [-7.73, 15.31, 13.04], [1.55, 2.19, 13.04], [-0.74, 2.5, 13.14], [2.35, 6.32, 13.27], [1.74, 8.61, 13.28], [-7.04, 13.13, 13.36], [-4.45, 9.71, 14.7], [2.24, 3.55, 14.77], [-0.86, 5.19, 14.78], [-11.36, 9.63, 14.86], [-1.74, 7.38, 14.94], [-7.93, 11.76, 14.94], [0.49, 7.81, 15.01], [5.18, 7.49, 15.09], [-6.68, 9.86, 15.1], [1.35, 5.61, 15.17], [-6.93, 13.05, 16.51], [1.35, 2.32, 16.59], [-4.1, 10.89, 16.61], [2.6, 6.7, 16.74], [-7.73, 8.75, 16.83], [-1.55, 4.38, 16.83], [-8.79, 10.8, 16.92], [-2.08, 6.61, 17.06], [-7.54, 15.18, 17.07], [0.74, 4.45, 17.15], [-7.54, 11.89, 18.49], [0.49, 7.64, 18.56], [-11.36, 10.02, 18.57], [-6.68, 9.69, 18.65], [-4.45, 10.12, 18.72], [1.74, 5.74, 18.72], [5.18, 7.87, 18.8], [-5.33, 12.31, 18.88], [-8.43, 13.95, 18.89], [-1.74, 7.79, 18.96], [0.8, 4.35, 20.25], [-7.95, 8.88, 20.42], [-8.52, 11.16, 20.41], [-5.44, 14.98, 20.53], [-10.83, 10.93, 20.57], [4.64, 6.59, 20.61], [2.36, 6.88, 20.67], [-3.81, 10.72, 20.84], [-1.37, 4.2, 20.87], [-10.17, 8.75, 20.89], [1.74, 5.3, 22.23], [5.32, 7.92, 22.43], [-7.04, 9.57, 22.44], [-8.26, 13.93, 22.32], [-7.93, 11.73, 22.54], [-1.72, 7.43, 22.48], [-5.66, 12.21, 22.7], [2.09, 3.06, 22.58], [-0.52, 5.49, 22.66], [-4.85, 9.99, 22.73], [-0.61, 8.86, 23.67], [4.38, 6.57, 24.06], [2.16, 6.69, 23.81], [-0.36, 2.63, 24.59], [-4.54, 13.13, 24.47], [-7.66, 8.79, 24.61], [-5.65, 15.2, 24.53], [-8.5, 11.01, 24.65], [-10.66, 10.46, 24.27], [-5.36, 8.91, 24.68], [-1.32, 13.94, 7.44], [-3.78, 8.12, 7.41], [2.13, 9.62, 7.37], [-5.31, 5.2, 7.49], [1.35, 11.72, 7.64], [-4.88, 16.09, 7.64], [-2.71, 3.3, 7.78], [-1.0, 11.88, 7.72], [-3.51, 14.35, 7.6], [4.29, 9.95, 7.8], [-10.04, 8.65, 8.97], [-4.83, 6.7, 8.99], [-7.2, 6.52, 9.11], [-3.58, 11.05, 9.26], [-4.6, 13.08, 9.23], [1.52, 8.74, 9.29], [-2.59, 6.4, 9.4], [0.96, 10.93, 9.64], [-1.39, 10.77, 9.57], [3.77, 8.86, 9.64], [-4.43, 16.24, 11.0], [-2.6, 3.29, 11.04], [-5.17, 5.67, 11.01], [-3.57, 14.08, 11.12], [-7.54, 5.74, 11.21], [-1.36, 1.39, 11.2], [-1.02, 12.27, 11.27], [-8.45, 7.92, 11.36], [-2.23, 9.54, 11.37], [-4.82, 3.44, 11.43], [-5.33, 8.74, 12.72], [-1.74, 4.51, 12.8], [-5.45, 15.55, 12.82], [0.74, 10.62, 12.95], [-4.64, 6.56, 13.04], [-1.55, 10.94, 13.04], [-3.83, 11.25, 13.14], [-6.93, 6.32, 13.27], [-7.54, 8.61, 13.28], [-3.95, 4.38, 13.36], [-1.35, 0.96, 14.7], [-0.86, 12.3, 14.77], [-3.95, 13.94, 14.78], [-2.08, 9.63, 14.86], [-4.83, 16.13, 14.94], [1.35, 11.76, 14.94], [-8.79, 7.81, 15.01], [-4.1, 7.49, 15.09], [2.6, 9.86, 15.1], [-7.93, 5.61, 15.17], [-3.83, 4.3, 16.51], [-1.74, 11.07, 16.59], [-1.01, 2.14, 16.61], [-6.68, 6.7, 16.74], [1.55, 8.75, 16.83], [-4.64, 13.13, 16.83], [0.49, 10.8, 16.92], [-5.18, 15.36, 17.06], [-4.45, 6.43, 17.07], [-2.35, 13.2, 17.15], [-4.45, 3.14, 18.49], [-8.79, 7.64, 18.56], [-2.08, 10.02, 18.57], [2.6, 9.69, 18.65], [-1.35, 1.37, 18.72], [-7.54, 5.74, 18.72], [-4.1, 7.87, 18.8], [-2.24, 3.56, 18.88], [-5.33, 5.2, 18.89], [-11.02, 7.79, 18.96], [-2.23, 13.16, 20.33], [1.37, 8.89, 20.41], [0.78, 11.19, 20.43], [-2.36, 6.23, 20.52], [-1.51, 10.96, 20.58], [-4.64, 6.56, 20.62], [-6.92, 6.88, 20.74], [-0.76, 1.92, 20.94], [-4.43, 12.98, 20.88], [-0.85, 8.77, 20.85], [-7.51, 5.37, 22.35], [-3.94, 7.93, 22.36], [2.33, 9.64, 22.41], [-5.15, 5.29, 22.47], [1.37, 11.8, 22.57], [-4.8, 16.07, 22.53], [-2.56, 3.45, 22.72], [-0.99, 11.92, 22.6], [-3.55, 14.16, 22.75], [-1.72, 1.24, 22.98], [-9.7, 8.58, 23.74], [-4.78, 6.78, 24.21], [-7.07, 6.45, 24.44], [-3.63, 10.96, 24.38], [-1.56, 4.54, 24.35], [1.51, 8.69, 24.33], [-2.52, 6.6, 24.57], [0.92, 11.07, 24.66], [-1.4, 10.71, 24.43], [3.83, 8.65, 24.82], [-0.49, 0.79, 40.75], [-5.17, 7.31, 40.75], [-0.48, 5.76, 40.63], [-6.76, 10.01, 40.63], [-1.57, 3.26, 40.4], [-7.86, 7.5, 40.4], [-9.95, 9.26, 40.23], [-3.93, 4.64, 40.24], [-8.67, 11.68, 39.71], [-2.69, 7.01, 39.72], [0.94, 3.17, 39.2], [-3.84, 9.53, 39.21], [-1.68, 4.91, 38.01], [-6.36, 11.43, 38.01], [-1.89, 1.84, 37.94], [-6.62, 8.27, 37.94], [-4.37, 6.55, 37.56], [-11.89, 9.03, 37.55], [-1.47, 7.94, 37.44], [-9.14, 10.21, 37.44], [-4.12, 9.68, 36.22], [0.7, 3.38, 36.22], [-6.85, 9.92, 35.74], [-0.43, 5.87, 35.74], [-8.69, 8.01, 35.08], [-2.32, 3.87, 35.08], [-4.75, 5.16, 35.06], [-10.71, 9.85, 35.06], [-2.67, 7.05, 34.63], [-8.69, 11.64, 34.63], [-5.69, 7.66, 34.59], [-1.0, 1.15, 34.59], [-6.72, 5.21, 32.97], [0.97, 2.96, 32.98], [-6.64, 10.19, 32.93], [-0.62, 5.59, 32.93], [-7.66, 7.7, 32.5], [-1.7, 3.01, 32.5], [-3.71, 4.85, 32.48], [-10.08, 8.99, 32.48], [-2.46, 7.32, 31.82], [-8.88, 11.36, 31.82], [-5.18, 7.57, 31.28], [2.36, 5.1, 31.28], [-7.76, 9.32, 30.17], [-0.16, 6.95, 30.13], [-8.07, 6.27, 30.04], [-0.51, 3.89, 30.03], [-10.5, 10.96, 29.63], [-5.73, 4.59, 29.55], [-7.68, 12.34, 29.52], [-2.97, 5.88, 29.5], [2.12, 5.31, 28.24], [-5.42, 7.7, 28.29], [-0.61, 5.52, 27.69], [-6.63, 10.18, 27.75], [-2.53, 3.59, 27.53], [-8.52, 8.23, 27.61], [-10.81, 9.58, 27.21], [-4.56, 5.42, 27.07], [-8.73, 11.48, 26.65], [-2.45, 7.22, 26.58], [0.22, 3.06, 26.7], [-7.24, 5.67, 26.38], [2.6, 5.17, 40.75], [-2.08, 11.68, 40.75], [2.61, 10.13, 40.63], [-3.66, 14.39, 40.63], [1.52, 7.64, 40.4], [-4.76, 11.87, 40.4], [-6.85, 13.64, 40.23], [-0.84, 9.02, 40.24], [-5.58, 16.05, 39.71], [0.4, 11.38, 39.72], [4.03, 7.55, 39.2], [-6.94, 5.15, 39.21], [1.41, 9.28, 38.01], [-9.45, 7.05, 38.01], [1.2, 6.22, 37.94], [-3.53, 12.64, 37.94], [-1.27, 10.92, 37.56], [-8.8, 13.41, 37.55], [-4.57, 3.56, 37.44], [-6.05, 14.59, 37.44], [-7.22, 5.31, 36.22], [3.79, 7.76, 36.22], [-3.76, 14.3, 35.74], [2.66, 10.25, 35.74], [-5.6, 12.38, 35.08], [0.77, 8.25, 35.08], [-1.65, 9.54, 35.06], [-7.62, 14.23, 35.06], [0.42, 11.42, 34.63], [-5.6, 16.02, 34.63], [-2.59, 12.03, 34.59], [2.1, 5.53, 34.59], [-3.63, 9.58, 32.97], [4.06, 7.34, 32.98], [-3.54, 14.57, 32.93], [2.47, 9.97, 32.93], [-4.57, 12.08, 32.5], [1.4, 7.38, 32.5], [-0.62, 9.23, 32.48], [-6.99, 13.36, 32.48], [0.63, 11.69, 31.82], [-5.78, 15.74, 31.82], [-2.1, 11.94, 31.27], [-0.71, 0.73, 31.34], [-4.68, 13.68, 30.14], [-3.28, 2.69, 30.21], [-5.0, 10.67, 30.05], [2.58, 8.21, 30.09], [-7.4, 15.3, 29.61], [-2.66, 8.95, 29.57], [-10.75, 7.91, 29.54], [0.06, 10.23, 29.57], [-0.94, 0.97, 28.53], [-2.33, 12.11, 28.22], [2.39, 9.96, 28.03], [-3.52, 14.53, 27.68], [0.58, 8.02, 27.5], [-5.47, 12.61, 27.51], [-7.78, 14.1, 27.04], [-1.49, 9.76, 27.17], [-5.6, 15.76, 26.52], [0.73, 11.58, 26.63], [3.68, 8.0, 26.83], [-4.27, 9.94, 26.18]], "largest_force_eV_per_A": 0.042}, "run_times": ["structure search with the learned potential PET-MAD and D3 (328 atoms): 1,484 s on 16 vCPUs (AMD EPYC).", "r²SCAN+rVV10 potentials and edges of a bulk crystal in our DFT code (40 atoms): 15 s on 16 vCPUs (AMD EPYC).", "HSE06 band edges of a bulk crystal in our DFT code (40 atoms): 206 s on 60 vCPUs (AMD EPYC).", "r²SCAN+rVV10 relaxation of a slab in our DFT code, 8 runs (328 atoms): 2,925 to 14,613 s each on 60 vCPUs (AMD EPYC, Intel Xeon).", "r²SCAN+rVV10 single point of a slab in our DFT code, 3 runs (328 atoms): 3,823 to 7,794 s each on 60 vCPUs (AMD EPYC, Intel Xeon).", "r²SCAN+rVV10 relaxation of a slab in our DFT code, 2 runs (200 atoms): 2,919 to 3,165 s each on 16 vCPUs (Intel Xeon).", "r²SCAN+rVV10 single point of a slab in our DFT code, 2 runs (200 atoms): 1,685 to 1,802 s each on 16 vCPUs (Intel Xeon).", "r²SCAN+rVV10 relaxation of a slab in our DFT code, 2 runs (128 atoms): 304 to 752 s each on 16 vCPUs (Intel Xeon).", "r²SCAN+rVV10 single point of a slab in our DFT code, 2 runs (128 atoms): 128 to 182 s each on 16 vCPUs (Intel Xeon)."]}